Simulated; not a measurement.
{"series": "Single impacts of Ar at 25 eV on β-Si₃N₄(0001) with 6.0 Si–H and 6.0 NH per nm², along the normal", "what_changes": "the aim", "about": "These values are gathered from the members' own records, and the series may have further members that aren't given here. A pair of members is compared in the methods that have both. The methods disagree on it if two put it in opposite orders, each by more than any stated margin, and it's otherwise too close to tell if one is within that margin. Signs are counted likewise. A percentage is null where the mean size is within the margin. Agreement between methods doesn't show that they're right.", "quantities": [{"quantity": "the share of its energy that the projectile takes away, in %", "methods_and_checks": ["Each value is from one trajectory of a neutral atom into a slab at rest, by Born–Oppenheimer dynamics in VASP in the functional that is named. It hasn't been checked against measurements. The periodic cells are small, which can change what leaves and the damage. Such cells were tested against much larger ones with Ar, on a learned potential. Where either cell lost an atom off its top, both lost as many in about 70%. The counts of broken bonds differed by 28% of their mean. Bonds are judged by distance."], "members": [{"member": "a point 0.1 Å from the highest Si atom", "note": "In r²SCAN: The Ar is reflected, and keeps 2.83 eV (11.3% of its energy). Nothing else leaves within 215 fs. No bond is left broken or new.", "r²SCAN": 11.3}, {"member": "point 1 of an evenly scattered sequence", "note": "In r²SCAN: The Ar is reflected, and keeps 4.36 eV (17.5% of its energy). Nothing else leaves within 290 fs. No bond is left broken or new. Its own record lists a doubt.", "r²SCAN": 17.5, "PBEsol": 19.5, "RPBE": 18.2}]}, {"quantity": "the projectile's greatest depth beneath the host's highest atom, in Å", "methods_and_checks": ["Each value is from one trajectory of a neutral atom into a slab at rest, by Born–Oppenheimer dynamics in VASP in the functional that is named. It hasn't been checked against measurements."], "members": [{"member": "a point 0.1 Å from the highest Si atom", "r²SCAN": -0.99}, {"member": "point 1 of an evenly scattered sequence", "note": "Its own record lists a doubt.", "r²SCAN": -0.02, "PBEsol": 0.12, "RPBE": 0.07}]}, {"quantity": "the greatest kinetic energy of any of the slab's atoms, in eV", "methods_and_checks": ["Each value is from one trajectory of a neutral atom into a slab at rest, by Born–Oppenheimer dynamics in VASP in the functional that is named. It hasn't been checked against measurements."], "members": [{"member": "a point 0.1 Å from the highest Si atom", "r²SCAN": 7.58}, {"member": "point 1 of an evenly scattered sequence", "note": "Its own record lists a doubt.", "r²SCAN": 5.08, "PBEsol": 5.5, "RPBE": 5.34}]}, {"quantity": "the potential energy at the step with the greatest force on the projectile, in eV", "methods_and_checks": ["Single points in VASP on structures from one r²SCAN trajectory for each member, counted from the slab at rest and the projectile far away. All the methods share those structures, and what an impact leaves is partly chance, so their agreement doesn't make a jump between members a trend. No such energy has been checked against a measurement."], "members": [{"member": "a point 0.1 Å from the highest Si atom", "r²SCAN": 14.63, "r²SCAN+rVV10": 14.47, "PBEsol": 13.95, "RPBE": 15.25}, {"member": "point 1 of an evenly scattered sequence", "note": "Its own record lists a doubt.", "r²SCAN": 10.5, "r²SCAN+rVV10": 10.33, "PBEsol": 9.8, "RPBE": 10.87}], "agreement": {"margin": 0.2, "all methods": {"on_each_member's_sign": {"agree": 2, "disagree": 0}, "on_each_pair's_order": {"agree": 1, "disagree": 0}}, "r²SCAN+rVV10 against r²SCAN": {"on_each_member's_sign": {"agree": 2, "disagree": 0}, "on_each_pair's_order": {"agree": 1, "disagree": 0}, "mean_difference": -0.165, "mean_absolute_difference_as_percent_of_the_mean_size": 1.3, "mean_absolute_difference_in_changes_between_members_as_percent_of_their_mean_size": 0.2}, "PBEsol against r²SCAN": {"on_each_member's_sign": {"agree": 2, "disagree": 0}, "on_each_pair's_order": {"agree": 1, "disagree": 0}, "mean_difference": -0.69, "mean_absolute_difference_as_percent_of_the_mean_size": 5.5, "mean_absolute_difference_in_changes_between_members_as_percent_of_their_mean_size": 0.5}, "RPBE against r²SCAN": {"on_each_member's_sign": {"agree": 2, "disagree": 0}, "on_each_pair's_order": {"agree": 1, "disagree": 0}, "mean_difference": 0.495, "mean_absolute_difference_as_percent_of_the_mean_size": 3.9, "mean_absolute_difference_in_changes_between_members_as_percent_of_their_mean_size": 6.1}}}]}